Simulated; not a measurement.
{"material": "Pnnm CrB₄(101) on P2₁/c XeF₄(10-2)", "family": "metals on semiconductors and insulators", "design": {"substrate": "XeF4", "film": "CrB4", "fit": 1}, "method": "Our DFT code. r²SCAN+rVV10 with PAW at 480 eV and a dipole correction, on two stoichiometric slabs that meet at one interface, in vacuum. A metal's slab is about 12 Å thick, and another's about 18 to 22 Å, or less in the densest crystals. The learned potential PET-MAD, with D3, thins the strained film, relaxes each slab's far face, and searches the placings of a few stored endings. It moves a magnetic metal, and some other magnets, only as a whole, and those thin as a usual metal does. For up to three pairs of endings, DFT then relaxes up to 6 Å on each side of the interface, with the rest of the film rigid, and the same atoms of each slab alone. The values are those of the pair with the highest work of separation less the cost of its two cuts, which is the potential's less what the bare slabs gain in DFT. Band edges are the unstrained bulk crystals' in HSE06, plus spin–orbit shifts from r²SCAN in VASP where an element is as heavy as Cu (in a magnet, only with Se, Br, Te or I). They are lined up by the atoms' potentials in each slab's middle, and followed to the interface along any field there. Where a metal's carriers enter r²SCAN's own bands, they are read just behind the relaxed atoms. The crystals were relaxed once beforehand in VASP's r²SCAN+rVV10, and PET-MAD ranked their faces.", "check_against_measurements": {"summary": "The barriers were compared with published measurements on 249 pairs, whatever face was measured and with a pair's two barriers related by its measured gap, and were 0.45 eV off for electrons and 0.53 for holes (root mean square), with the largest misses on wide gaps. Their differences between two substrates under one metal beat predicting none, though for electrons only narrowly without the gaps of over 5 eV, but those between two metals on one substrate didn't: they were 0.44 eV off against 0.38, though 70% of those measured at 0.2 eV or more had the right sign. The works were compared with those of 62 pairs, mostly from liquid drops on ceramics or glass and then raised by 28% (the median by which the solid metals' calculated surface energies exceed their liquids' measured surface tensions), and were 0.76 J/m² too high on average, most of all on nitrides, SiC and diamond, and their differences were worse than predicting none (1.04 against 0.54 J/m²). The dipole is unchecked. Where two metals' barriers were calculated to differ by 0.65 eV or more, the measured difference was typically a third of that, so a ranking of metals is the calculation's, and may not hold in real contacts. The 25 electron barriers that were calculated at 0.6 eV or less, with 1.5 eV or more for holes, were 0.5 eV too low on average. About a fifth of the library was added after this comparison: most of its magnets, ordered alloys and semimetals, every crystal of over 24 atoms, and those with Pr, Nd or a noble gas. Eleven electron barriers with those metals, seven of them Cr's, were then 0.77 eV off, or 0.43 without Cr on BN, which was 2.2 eV too low. Three more were stopped unfinished.", "properties": {"electron barrier": {"bar": "missed, with an error in a change of substrate of 0.63 eV, against a bar of 0.40 and 1.31 for predicting no change", "least_change_taken_as_resolved": "0.65 eV"}, "hole barrier": {"bar": "missed, with an error in a change of substrate of 0.80 eV, against a bar of 0.40 and 1.71 for predicting no change", "least_change_taken_as_resolved": "0.8 eV"}}, "failed": {"a barrier's change between two metals on one substrate": "an error of 0.44 eV, against a bar of 0.40 and 0.38 for predicting no change", "work of separation": "an error in a change of 1.04 J/m², against a bar of 0.45 and 0.54 for predicting no change"}}, "known_limit": "Against measurements of liquid metals on crystals with a gap, this method's works of separation did worse than predicting no change. They are those of ideal, clean faces, and can be many times the measured ones, above all on diamond, SiC and nitrides.", "no_result": "In the learned potential PET-MAD the two crystals' atoms mix at once, so the search found no abrupt interface.", "run_times": ["r²SCAN+rVV10 potentials and edges of a bulk crystal in our DFT code (10 atoms): 11 s on 16 vCPUs (AMD EPYC).", "HSE06 band edges of a bulk crystal in our DFT code (10 atoms): 10 s on 16 vCPUs (AMD EPYC)."]}